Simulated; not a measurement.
{"formula": "Cm(HF)(BF4)2F", "space_group": "P2_1/m", "property": "orbital make-up of the electronic states", "method": {"name": "r²SCAN, with Löwdin's projections of the states", "program": "our DFT code", "known_error": "In our tests on 61 crystals, our DFT code and VASP agreed within 0.05 eV on a centre and 1 point on a share nine times in ten, but another choice of orbitals often changes a share by 10 to 60% of itself, and typically moves a centre by 0.1 eV, or by 0.3 for an early metal's d and 0.7 for a metal's p."}, "notes": ["Our DFT code projects the states on free atoms' orbitals, made orthogonal by Löwdin's method, and our own script averages over energy, so counts and shares are approximate.", "A shell's centre is the mean energy of the middle 80% of its filled states, over all its element's atoms, and its marks are the means around their 10% and 90% points. Its count includes its share of the bonds, so a formally empty shell has one too.", "What a shell has below the lowest energy that is counted, as in the 2s bands of N, O and F, is left out, so its count can be short.", "Energies are from the valence-band top, and states are counted down to −12 eV. A shell may have gaps between its marks, so its centre is a mean and needn't be a level. Weight in a distant band can pull a mark far out, and the centre too.", "In reality the 5f states of Cm are much changed by spin–orbit coupling and by correlation, which are left out, so their figures are only a rough guide.", "The shares of the highest filled and the lowest empty state are means over any states that are degenerate with them. Those within 0.3 eV can differ, since a flatter band nearby can outweigh that state.", "The rest of the states lies in shells that aren't named, such as most elements' outer s, or in no orbital, as between the atoms. Most metals' empty p shells aren't projected on, so their neighbours' counts and shares take in part of that weight.", "The d shell of Cm is wide enough to take in part of the neighbours' states, so its weight in the filled states can be too high.", "The remaining notes are on the crystal's structure and ground state.", "Nearly all the compounds of Cm from which the hull is built are copies of like elements' compounds, so a missing competing phase is likelier than usual.", "The gap of a halide in r²SCAN is typically 25 to 35% too narrow, by our tests.", "With spin–orbit coupling a gap in r²SCAN is usually too narrow, so it needn't be nearer the real one than the gap without.", "r²SCAN can choose the wrong magnetic order, or give one to a crystal that really has none."], "structure": {"cell": {"a": 7.118, "b": 5.868, "c": 8.723, "beta": 112.77}, "sites": [["Cm", "2e", 0.2333, 0.25, 0.157], ["B", "2e", 0.422, 0.25, 0.8111], ["B", "2e", 0.7402, 0.25, 0.549], ["H", "2e", 0.9426, 0.25, 0.3592], ["F", "2a", 0, 0, 0], ["F", "2e", 0.2778, 0.25, 0.8861], ["F", "2e", 0.3313, 0.25, 0.6428], ["F", "2e", 0.5739, 0.25, 0.3966], ["F", "2e", 0.9208, 0.25, 0.5221], ["F", "2e", 0.9465, 0.25, 0.25], ["F", "4f", 0.266, 0.5556, 0.3594], ["F", "4f", 0.4515, 0.5554, 0.1309]], "relaxed_in": "r²SCAN", "starting_structure": "a guess, made by putting other elements into another crystal's structure, with its cell estimated from like compounds, by learned potentials and a fit to DFT's volumes"}, "values": {"filled_shells": {"Cm 6d": {"electrons_per_atom": 0.9, "centre_eV": -4.37, "lower_mark_eV": -7.2, "upper_mark_eV": -2.3}, "Cm 5f": {"electrons_per_atom": 7.1, "centre_eV": -0.17, "lower_mark_eV": -1.3, "upper_mark_eV": 0.0}, "B 2p": {"electrons_per_atom": 0.8, "centre_eV": -6.15, "lower_mark_eV": -6.9, "upper_mark_eV": -4.7}, "H 1s": {"electrons_per_atom": 0.3, "centre_eV": -7.39, "lower_mark_eV": -8.3, "upper_mark_eV": -6.1}, "F 2p": {"electrons_per_atom": 5.5, "centre_eV": -3.67, "lower_mark_eV": -6.9, "upper_mark_eV": -2.0}}, "shares_within_0.3_eV_of_the_valence_band_top_percent": {"Cm 5f": 92, "F 2p": 7}, "shares_within_0.3_eV_of_the_conduction_band_bottom_percent": {"Cm 5f": 98, "F 2p": 1, "Cm 6d": 1}, "shares_of_the_highest_filled_state_percent": {"Cm 5f": 88, "F 2p": 11, "Cm 6d": 1, "the rest": 1}, "shares_of_the_lowest_empty_state_percent": {"Cm 5f": 99, "F 2p": 1}}, "ground_state": {"method": "r²SCAN", "program": "our DFT code", "energy_above_hull_meV_per_atom": 0, "magnetic_order": "antiferromagnetic"}, "run_times": {"this_property": ["Our DFT code, r²SCAN single point with density of states (28 atoms, 60 k-points, 630-point k-mesh for the density of states, spin-polarised): 4.7 min on 16 vCPUs (Intel Xeon)."]}}